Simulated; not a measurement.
{"material": "P6₃/m Si₃N₄(0001) on P6₃/mmc Zr₂N₂S(0001)", "family": "junctions of semiconductors and insulators", "design": {"substrate": "Zr2N2S", "film": "Si3N4", "fit": 1}, "method": "One abrupt interface between two stoichiometric slabs in vacuum, at 0 K, with the film strained to the substrate. Indices are on the axes of each space group's standard setting. Each crystal was relaxed beforehand in r²SCAN+rVV10 in VASP. The learned potential PET-MAD ranked its faces and endings, and with D3 chose the arrangement, and but for magnetic metals and some other magnets set the film's thinning and inner displacements and each slab's far face, which DFT holds as they are. r²SCAN+rVV10 in our DFT code (PAW, 480 eV, dipole correction) relaxed up to 6 Å on each side of the interface, and the same atoms of each slab alone, for up to three pairs of endings. The values are those of the pair with the highest work of separation less the cost of its two cuts, which is the potential's less what the bare slabs gain in DFT. Band edges are those of the unstrained bulk crystals in HSE06, plus any spin–orbit shift from r²SCAN in VASP, lined up by the atoms' potentials in each slab's middle, and followed to the interface along any field there.", "check_against_measurements": {"summary": "The valence offsets were compared with published measurements on 103 pairs, whatever face was measured, and the conduction offsets on 40, many of them derived from measured gaps. They were 0.91 and 0.93 eV off (root mean square). Half of the valence offsets were within 0.38 eV, but 19 missed by over 1 eV, and the worst by 3.9 eV. Sorted afterwards, those with a face that is said to be made neutral by a partly filled plane, or with a warning of a field, did no better than predicting no change, and those with a gap of over 6 eV were about 1.2 eV off. The work and the dipole are unchecked. About a fifth of the library was added after this comparison: most of its magnets, ordered alloys and semimetals, every crystal of over 24 atoms, and those with Pr, Nd or a noble gas.", "properties": {"valence offset": {"bar": "missed, with a mean error in a change of 0.92 eV, against a bar of 0.35 and 1.76 for predicting no change", "least_change_taken_as_resolved": "0.95 eV"}, "conduction offset": {"bar": "missed, with a mean error in a change of 0.70 eV, against a bar of 0.35 and 1.42 for predicting no change", "least_change_taken_as_resolved": "0.95 eV"}}}, "warnings": ["Nothing tests how far the two crystals would react in time, or whether this interface could be grown. Other faces, endings or oxygen contents can give very different values."], "substrate": {"formula": "Zr2N2S", "space_group": "P6_3/mmc", "lattice_lengths_A": [3.612, 3.612, 12.842], "face": "(0001)", "cells_in_the_ending": 1, "outer_planes_before_relaxing": "N, Zr at 0.4 Å, S at 2.3 Å", "on_the_relaxed_bare_face": "each element's outermost atom lies at a depth of 0.0 Å for N, 0.5 Å for Zr and 2.4 Å for S", "hse06_gap_eV": 1.43, "r2scan_rvv10_gap_without_spin_orbit_coupling_eV": 0.88, "spin_orbit_coupling_included": true, "bare_ionisation_energy_eV": 5.74, "bare_electron_affinity_eV": 4.31}, "film": {"formula": "Si3N4", "space_group": "P6_3/m", "lattice_lengths_A": [7.597, 7.597, 2.903], "face": "(0001)", "cells_in_the_ending": 1, "outer_planes_before_relaxing": "Si₃N₄, Si₃N₄ at 1.5 Å, Si₃N₄ at 2.9 Å", "on_the_relaxed_bare_face": "each element's outermost atom lies at a depth of 0.0 Å for N and 0.5 Å for Si", "note": "The lattice lengths are the unstrained crystal's, and the bare levels the strained film's.", "hse06_gap_eV": 5.79, "r2scan_rvv10_gap_without_spin_orbit_coupling_eV": 4.97, "spin_orbit_coupling_included": false, "bare_ionisation_energy_eV": 6.53, "bare_electron_affinity_eV": 0.74}, "fit": "1 cell of Si₃N₄(0001) on 4 of Zr₂N₂S(0001), with [2-1-10] along [11-20], in 45.2 Å² and 171 atoms; the film is strained by −4.9% and −4.9% in the plane and +2.9% along its normal", "values": {"valence_offset_eV": -0.31, "conduction_offset_eV": 4.05, "work_of_separation_J_per_m2": 3.69, "shortest_distance_across_A": 1.75, "interface_dipole_eV": 0.48, "alignment": "straddling (type I), with the lower conduction edge in Zr₂N₂S and the higher valence edge in Zr₂N₂S"}, "standard_errors": {}, "definitions": {"valence_offset_eV": "The film's valence edge less the substrate's.", "conduction_offset_eV": "The film's conduction edge less the substrate's.", "work_of_separation_J_per_m2": "The energy to part the interface into two relaxed slabs, with the film still strained.", "shortest_distance_across_A": "The shortest distance between an atom of the substrate and one of the film.", "interface_dipole_eV": "How far joining raises the film's levels against the substrate's, from where a common vacuum level puts them."}, "search": ["the learned potential PET-MAD, with D3's dispersion, relaxed 32 placings, and has a work of separation of 3.83 J/m² for this one", "Zr₂N₂S ends, before relaxing and in one cell of its face, in N, Zr at 0.4 Å, S at 2.3 Å", "Si₃N₄ ends, before relaxing and in one cell of its face, in Si₃N₄, Si₃N₄ at 1.5 Å, Si₃N₄ at 2.9 Å"], "other_endings": [], "bonding": "shortest distance across 1.75 Å (Si–N, the film's atom first); contacts within 1.17 times their covalent radii and 0.7 Å of both atoms' shortest: Si–N 6.6 per nm² at 1.75 Å, N–Zr 8.9 per nm² at 2.15–2.31 Å", "structure": {"cell_A": [[7.223, 0.0, 0.0], [-3.612, 6.256, 0.0], [0.0, 0.0, 57.6]], "symbols": "N Zr S Zr N N Zr S Zr N N Zr S Zr N N Zr S Zr N N Zr S Zr N N Zr S Zr N N Zr S Zr N N Zr S Zr N N Zr S Zr N N Zr S Zr N N Zr S Zr N N Zr S Zr N N Zr S Zr N N Zr S Zr N N Zr S Zr N N Zr S Zr N Si Si Si N N N N Si Si Si N N N N Si Si Si N N N N Si Si Si N N N N Si Si Si N N N N Si Si Si N N N N Si Si Si N N N N Si Si Si N N N N Si Si Si N N N N Si Si Si N N N N Si Si Si N N N N Si Si Si N N N N Si Si Si N N N N", "substrate_atoms": 80, "positions_from_the_learned_potential_A": [[1.81, 1.05, 6.8], [0.0, 2.09, 7.34], [0.0, 0.0, 9.21], [-0.0, 2.09, 11.11], [1.81, 1.04, 11.54], [0.0, 2.09, 13.28], [1.81, 1.04, 13.73], [0.0, 0.0, 15.62], [1.81, 1.04, 17.52], [0.0, 2.09, 17.96], [1.81, 1.04, 19.71], [0.0, 2.09, 20.15], [0.0, 0.0, 22.05], [0.0, 2.09, 23.94], [1.81, 1.04, 24.38], [-0.01, 2.07, 26.12], [1.8, 1.05, 26.56], [3.61, 6.25, 28.59], [1.74, 1.3, 30.46], [-0.46, 2.19, 30.87], [0.0, 4.18, 6.8], [-1.8, 5.22, 7.34], [-1.81, 3.13, 9.21], [-1.81, 5.21, 11.11], [0.0, 4.17, 11.54], [-1.81, 5.21, 13.28], [0.0, 4.17, 13.73], [-1.81, 3.13, 15.62], [0.0, 4.17, 17.52], [-1.81, 5.21, 17.96], [0.0, 4.17, 19.71], [-1.81, 5.21, 20.15], [-1.81, 3.13, 22.05], [-1.81, 5.21, 23.94], [0.0, 4.17, 24.38], [-1.81, 5.23, 26.12], [0.0, 4.17, 26.54], [-1.82, 3.18, 28.4], [0.0, 4.17, 30.11], [-1.48, 5.55, 30.87], [5.42, 1.05, 6.8], [3.61, 2.09, 7.34], [3.61, 0.0, 9.21], [3.61, 2.09, 11.11], [5.42, 1.04, 11.54], [3.61, 2.09, 13.28], [5.42, 1.04, 13.73], [3.61, 0.0, 15.62], [5.42, 1.04, 17.52], [3.61, 2.09, 17.96], [5.42, 1.04, 19.71], [3.61, 2.09, 20.15], [3.61, 0.0, 22.05], [3.61, 2.09, 23.94], [5.42, 1.04, 24.38], [3.61, 2.08, 26.12], [5.42, 1.03, 26.56], [0.05, 6.23, 28.4], [5.22, 0.86, 30.46], [3.61, 2.08, 30.66], [3.61, 4.18, 6.8], [1.81, 5.22, 7.34], [1.81, 3.13, 9.21], [1.8, 5.21, 11.11], [3.61, 4.17, 11.54], [1.81, 5.21, 13.28], [3.61, 4.17, 13.73], [1.81, 3.13, 15.62], [3.61, 4.17, 17.52], [1.81, 5.21, 17.96], [3.61, 4.17, 19.71], [1.81, 5.21, 20.15], [1.81, 3.13, 22.05], [1.81, 5.21, 23.94], [3.61, 4.17, 24.38], [1.82, 5.21, 26.12], [3.62, 4.18, 26.56], [1.76, 3.09, 28.4], [3.87, 4.09, 30.46], [1.94, 4.76, 30.87], [-1.44, 4.99, 50.26], [1.43, 5.01, 50.26], [0.02, 2.52, 50.26], [0.0, 4.17, 50.8], [4.37, 4.28, 50.51], [5.13, 0.33, 50.51], [1.34, 1.65, 50.51], [4.98, 1.1, 49.03], [2.09, 1.39, 49.03], [3.78, 3.75, 49.03], [3.62, 2.08, 48.96], [-0.99, 2.27, 48.93], [-1.15, 5.98, 48.93], [2.14, 4.26, 48.93], [-1.33, 5.18, 47.42], [1.54, 4.82, 47.42], [-0.2, 2.51, 47.42], [0.0, 4.17, 47.37], [4.48, 4.27, 47.49], [5.07, 0.24, 47.49], [1.29, 1.75, 47.49], [4.93, 1.05, 45.98], [2.06, 1.46, 45.98], [3.86, 3.74, 45.98], [3.62, 2.08, 45.99], [-0.95, 2.07, 45.96], [-1.34, 6.05, 45.95], [2.3, 4.39, 45.95], [-1.31, 5.21, 44.47], [1.56, 4.78, 44.48], [-0.24, 2.51, 44.48], [0.0, 4.17, 44.48], [4.56, 4.2, 44.47], [4.98, 0.2, 44.48], [1.31, 1.85, 44.48], [4.93, 1.04, 42.98], [2.06, 1.47, 42.98], [3.86, 3.74, 42.98], [3.62, 2.08, 42.98], [-0.95, 2.05, 42.98], [-1.36, 6.05, 42.98], [2.31, 4.4, 42.98], [-1.31, 5.21, 41.49], [1.56, 4.78, 41.49], [-0.24, 2.51, 41.49], [0.0, 4.17, 41.49], [4.56, 4.2, 41.49], [4.98, 0.2, 41.49], [1.31, 1.85, 41.49], [4.93, 1.04, 40.0], [2.06, 1.47, 40.0], [3.86, 3.74, 39.99], [3.62, 2.08, 40.0], [-0.95, 2.05, 40.0], [-1.36, 6.05, 39.99], [2.31, 4.4, 40.0], [-1.31, 5.21, 38.5], [1.56, 4.78, 38.5], [-0.24, 2.51, 38.5], [0.0, 4.17, 38.5], [4.56, 4.2, 38.5], [4.98, 0.2, 38.5], [1.31, 1.85, 38.5], [4.93, 1.05, 37.01], [2.06, 1.46, 37.01], [3.85, 3.74, 37.01], [3.62, 2.08, 37.03], [-0.95, 2.06, 37.02], [-1.34, 6.05, 37.02], [2.3, 4.4, 37.02], [-1.32, 5.18, 35.53], [1.54, 4.81, 35.53], [-0.22, 2.52, 35.53], [0.0, 4.17, 35.57], [4.53, 4.22, 35.52], [5.01, 0.22, 35.52], [1.31, 1.81, 35.52], [4.95, 1.11, 34.03], [2.1, 1.41, 34.03], [3.79, 3.73, 34.03], [3.61, 2.08, 34.09], [-0.93, 2.13, 34.03], [-1.3, 6.0, 34.03], [2.23, 4.38, 34.03], [-1.43, 5.13, 32.56], [1.55, 4.93, 32.56], [-0.12, 2.45, 32.56], [0.0, 4.17, 32.46], [4.41, 4.2, 32.54], [5.05, 0.33, 32.54], [1.38, 1.71, 32.54]], "relaxed_positions_A": [[1.81, 1.05, 6.8], [0.0, 2.09, 7.34], [0.0, 0.0, 9.21], [-0.0, 2.09, 11.11], [1.81, 1.04, 11.54], [0.0, 2.09, 13.28], [1.81, 1.04, 13.73], [0.0, 0.0, 15.62], [1.81, 1.04, 17.52], [0.0, 2.09, 17.96], [1.81, 1.04, 19.71], [0.0, 2.09, 20.15], [0.0, 0.0, 22.05], [0.0, 2.09, 23.94], [1.81, 1.04, 24.38], [-0.01, 2.07, 26.12], [1.8, 1.05, 26.58], [3.61, 6.26, 28.59], [1.76, 1.29, 30.5], [-0.46, 2.19, 30.9], [0.0, 4.18, 6.8], [-1.8, 5.22, 7.34], [-1.81, 3.13, 9.21], [-1.81, 5.21, 11.11], [0.0, 4.17, 11.54], [-1.81, 5.21, 13.28], [0.0, 4.17, 13.73], [-1.81, 3.13, 15.62], [0.0, 4.17, 17.52], [-1.81, 5.21, 17.96], [0.0, 4.17, 19.71], [-1.81, 5.21, 20.15], [-1.81, 3.13, 22.05], [-1.81, 5.21, 23.94], [0.0, 4.17, 24.38], [-1.81, 5.23, 26.12], [0.0, 4.17, 26.54], [-1.81, 3.18, 28.42], [0.0, 4.17, 30.15], [-1.48, 5.56, 30.9], [5.42, 1.05, 6.8], [3.61, 2.09, 7.34], [3.61, 0.0, 9.21], [3.61, 2.09, 11.11], [5.42, 1.04, 11.54], [3.61, 2.09, 13.28], [5.42, 1.04, 13.73], [3.61, 0.0, 15.62], [5.42, 1.04, 17.52], [3.61, 2.09, 17.96], [5.42, 1.04, 19.71], [3.61, 2.09, 20.15], [3.61, 0.0, 22.05], [3.61, 2.09, 23.94], [5.42, 1.04, 24.38], [3.61, 2.09, 26.13], [5.42, 1.03, 26.58], [0.05, 6.23, 28.42], [5.23, 0.87, 30.5], [3.61, 2.08, 30.68], [3.61, 4.18, 6.8], [1.81, 5.22, 7.34], [1.81, 3.13, 9.21], [1.8, 5.21, 11.11], [3.61, 4.17, 11.54], [1.81, 5.21, 13.28], [3.61, 4.17, 13.73], [1.81, 3.13, 15.62], [3.61, 4.17, 17.52], [1.81, 5.21, 17.96], [3.61, 4.17, 19.71], [1.81, 5.21, 20.15], [1.81, 3.13, 22.05], [1.81, 5.21, 23.94], [3.61, 4.17, 24.38], [1.82, 5.21, 26.12], [3.62, 4.18, 26.58], [1.76, 3.1, 28.42], [3.86, 4.09, 30.5], [1.95, 4.76, 30.9], [-1.44, 4.99, 50.31], [1.43, 5.01, 50.31], [0.01, 2.52, 50.31], [-0.0, 4.17, 50.85], [4.37, 4.28, 50.56], [5.13, 0.33, 50.56], [1.33, 1.65, 50.56], [4.98, 1.11, 49.08], [2.09, 1.4, 49.08], [3.78, 3.75, 49.08], [3.62, 2.09, 49.01], [-0.99, 2.27, 48.98], [-1.15, 5.98, 48.98], [2.14, 4.26, 48.98], [-1.33, 5.18, 47.46], [1.54, 4.82, 47.46], [-0.21, 2.51, 47.46], [-0.0, 4.17, 47.41], [4.48, 4.27, 47.54], [5.07, 0.24, 47.54], [1.29, 1.75, 47.54], [4.93, 1.05, 46.02], [2.06, 1.47, 46.02], [3.85, 3.74, 46.02], [3.62, 2.09, 46.03], [-0.96, 2.07, 46.0], [-1.34, 6.05, 46.0], [2.3, 4.39, 46.0], [-1.31, 5.21, 44.52], [1.56, 4.78, 44.52], [-0.24, 2.51, 44.52], [0.0, 4.17, 44.52], [4.56, 4.21, 44.52], [4.97, 0.2, 44.52], [1.3, 1.85, 44.52], [4.92, 1.05, 43.03], [2.06, 1.47, 43.03], [3.86, 3.74, 43.03], [3.62, 2.08, 43.03], [-0.95, 2.05, 43.03], [-1.36, 6.05, 43.03], [2.31, 4.4, 43.03], [-1.31, 5.21, 41.53], [1.56, 4.78, 41.54], [-0.24, 2.51, 41.54], [0.0, 4.17, 41.54], [4.56, 4.21, 41.53], [4.97, 0.2, 41.54], [1.3, 1.85, 41.53], [4.92, 1.05, 40.04], [2.06, 1.47, 40.04], [3.86, 3.74, 40.04], [3.62, 2.08, 40.04], [-0.95, 2.05, 40.04], [-1.36, 6.05, 40.04], [2.31, 4.4, 40.04], [-1.31, 5.21, 38.55], [1.56, 4.78, 38.55], [-0.24, 2.51, 38.55], [0.0, 4.17, 38.55], [4.56, 4.21, 38.55], [4.97, 0.2, 38.55], [1.3, 1.85, 38.55], [4.93, 1.05, 37.06], [2.06, 1.46, 37.06], [3.85, 3.74, 37.06], [3.61, 2.08, 37.07], [-0.95, 2.07, 37.06], [-1.34, 6.05, 37.05], [2.3, 4.39, 37.05], [-1.32, 5.18, 35.57], [1.54, 4.81, 35.57], [-0.22, 2.52, 35.57], [0.0, 4.17, 35.59], [4.52, 4.22, 35.55], [5.01, 0.23, 35.55], [1.31, 1.81, 35.55], [4.96, 1.11, 34.07], [2.1, 1.41, 34.07], [3.78, 3.74, 34.07], [3.61, 2.08, 34.13], [-0.93, 2.14, 34.06], [-1.3, 5.99, 34.06], [2.23, 4.38, 34.06], [-1.43, 5.13, 32.59], [1.55, 4.93, 32.59], [-0.11, 2.45, 32.59], [0.0, 4.17, 32.47], [4.41, 4.2, 32.57], [5.04, 0.34, 32.57], [1.39, 1.72, 32.57]], "largest_force_eV_per_A": 0.078}, "run_times": ["structure search with the learned potential PET-MAD and D3 (171 atoms): 529 s on 16 vCPUs (AMD EPYC).", "r²SCAN+rVV10 potentials and edges of a bulk crystal in our DFT code, 2 runs (10 to 14 atoms): 7 to 8 s each on 16 vCPUs (AMD EPYC).", "HSE06 band edges of a bulk crystal in our DFT code, 2 runs (10 to 14 atoms): 9 to 12 s each on 16 vCPUs (AMD EPYC).", "r²SCAN+rVV10 relaxation of a slab in our DFT code, 3 runs (80 to 171 atoms): 136 to 700 s each on 16 vCPUs (Intel Xeon).", "r²SCAN+rVV10 single point of a slab in our DFT code, 3 runs (80 to 171 atoms): 64 to 194 s each on 16 vCPUs (Intel Xeon)."]}